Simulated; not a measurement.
{"material": "P4/nmm HfSiS(001) on Cm InGa₃N₄(010) [wurtzite (11-20)]", "family": "metals on semiconductors and insulators", "design": {"substrate": "InGa3N4", "film": "HfSiS", "fit": 1}, "method": "One abrupt interface between two stoichiometric slabs in vacuum, at 0 K, with the film strained to the substrate. Indices are on the axes of each space group's standard setting. Each crystal was relaxed beforehand in r²SCAN+rVV10 in VASP. The learned potential PET-MAD ranked its faces and endings, and with D3 chose the arrangement, and but for magnetic metals and some other magnets set the film's thinning and inner displacements and each slab's far face, which DFT holds as they are. r²SCAN+rVV10 in our DFT code (PAW, 480 eV, dipole correction) relaxed up to 6 Å on each side of the interface, and the same atoms of each slab alone, for up to three pairs of endings. The values are those of the pair with the highest work of separation less the cost of its two cuts, which is the potential's less what the bare slabs gain in DFT. Band edges are those of the unstrained bulk crystals in HSE06, plus any spin–orbit shift from r²SCAN in VASP, lined up by the atoms' potentials in each slab's middle, and followed to the interface along any field there.", "check_against_measurements": {"summary": "The barriers were compared with published measurements on 249 pairs, whatever face was measured and with a pair's two barriers related by its measured gap, and were 0.45 eV off for electrons and 0.53 for holes (root mean square), with the largest misses on wide gaps. Their differences between two substrates under one metal beat predicting none, though for electrons only narrowly without the gaps of over 5 eV, but those between two metals on one substrate didn't: they were 0.44 eV off against 0.38, though 70% of those measured at 0.2 eV or more had the right sign. The works were compared with those of 62 pairs, mostly from liquid drops on ceramics or glass and then raised by 28% (the median by which the solid metals' calculated surface energies exceed their liquids' measured surface tensions), and were 0.76 J/m² too high on average, most of all on nitrides, SiC and diamond, and their differences were worse than predicting none (1.04 against 0.54 J/m²). The dipole is unchecked. Where two metals' barriers were calculated to differ by 0.65 eV or more, the measured difference was typically a third of that, so a ranking of metals is the calculation's, and may not hold in real contacts. The 25 electron barriers that were calculated at 0.6 eV or less, with 1.5 eV or more for holes, were 0.5 eV too low on average. About a fifth of the library was added after this comparison: most of its magnets, ordered alloys and semimetals, every crystal of over 24 atoms, and those with Pr, Nd or a noble gas. Eleven electron barriers with those metals, seven of them Cr's, were then 0.77 eV off, or 0.43 without Cr on BN, which was 2.2 eV too low. Three more were stopped unfinished.", "properties": {"electron barrier": {"bar": "missed, with an error in a change of substrate of 0.63 eV, against a bar of 0.40 and 1.31 for predicting no change", "least_change_taken_as_resolved": "0.65 eV"}, "hole barrier": {"bar": "missed, with an error in a change of substrate of 0.80 eV, against a bar of 0.40 and 1.71 for predicting no change", "least_change_taken_as_resolved": "0.8 eV"}}, "failed": {"a barrier's change between two metals on one substrate": "an error of 0.44 eV, against a bar of 0.40 and 0.38 for predicting no change", "work of separation": "an error in a change of 1.04 J/m², against a bar of 0.45 and 0.54 for predicting no change"}}, "known_limit": "Against measurements of liquid metals on crystals with a gap, this method's works of separation did worse than predicting no change. They are those of ideal, clean faces, and can be many times the measured ones, above all on diamond, SiC and nitrides. Our DFT code often warns that a k-mesh, which is shifted off Γ, lacks the crystal's symmetry. For 107 bulk crystals with that warning, the HSE06 gaps were within 0.1 eV of VASP's. Its effect on the slabs is untested.", "warnings": ["InGa₃N₄ is a small ordered cell, which stands for a crystal whose mixed atoms are usually disordered. Its gap and band edges may differ from a random one's by a few tenths of an eV.", "Nothing tests how far the two crystals would react in time, or whether this interface could be grown. Other faces, endings or oxygen contents can give very different values."], "caution": "Some of these results are doubtful; see the notes after them.", "substrate": {"formula": "InGa3N4", "space_group": "Cm", "lattice_lengths_A": [12.058, 3.263, 5.677], "face": "(010)", "cells_in_the_ending": 1, "outer_planes_before_relaxing": "InGa₃N₄, InGa₃N₄ at 1.6 Å", "on_the_relaxed_bare_face": "each element's outermost atom lies at a depth of 0.0 Å for N, 0.1 Å for In and 0.4 Å for Ga", "hse06_gap_eV": 2.19, "r2scan_rvv10_gap_without_spin_orbit_coupling_eV": 1.36, "spin_orbit_coupling_included": true, "bare_ionisation_energy_eV": 6.17, "bare_electron_affinity_eV": 3.99}, "film": {"formula": "HfSiS", "space_group": "P4/nmm", "lattice_lengths_A": [3.515, 3.515, 7.999], "face": "(001)", "cells_in_the_ending": 1, "outer_planes_before_relaxing": "S, Hf at 0.9 Å", "on_the_relaxed_bare_face": "each element's outermost atom lies at a depth of 0.0 Å for S, 1.0 Å for Hf and 3.1 Å for Si", "note": "The lattice lengths are the unstrained crystal's, and the bare levels the strained film's.", "bare_work_function_eV": 4.59}, "fit": "10 cells of HfSiS(001) on 2 of InGa₃N₄(010), with [3-10] along [101], in 121.1 Å² and 344 atoms; the film is strained by +2.1% and −4.0% in the plane and +1.1% along its normal", "values": {"electron_barrier_eV": 0.96, "hole_barrier_eV": 1.23, "work_of_separation_J_per_m2": 0.41, "shortest_distance_across_A": 2.65, "interface_dipole_eV": -0.36}, "standard_errors": {}, "definitions": {"electron_barrier_eV": "The substrate's conduction edge less the Fermi level.", "hole_barrier_eV": "The Fermi level less the substrate's valence edge.", "work_of_separation_J_per_m2": "The energy to part the interface into two relaxed slabs, with the film still strained.", "shortest_distance_across_A": "The shortest distance between an atom of the substrate and one of the film.", "interface_dipole_eV": "How far joining raises the film's levels against the substrate's, from where a common vacuum level puts them."}, "search": ["the learned potential PET-MAD, with D3's dispersion, relaxed 32 placings, and has a work of separation of 0.43 J/m² for this one", "InGa₃N₄ ends, before relaxing and in one cell of its face, in InGa₃N₄, InGa₃N₄ at 1.6 Å", "HfSiS ends, before relaxing and in one cell of its face, in S, Hf at 0.9 Å", "InGa₃N₄'s indices are on its ordered cell's axes, and its (010) is the (11-20) face of its parent wurtzite"], "other_endings": [], "bonding": "shortest distance across 2.65 Å (S–In, the film's atom first); contacts within 1.17 times their covalent radii and 0.7 Å of both atoms' shortest: S–In 0.8 per nm² at 2.65 Å, Hf–In 0.8 per nm² at 3.66 Å", "structure": {"cell_A": [[0.051, 10.665, 0.0], [-11.353, 0.0, 0.0], [0.0, 0.0, 51.84]], "symbols": "In Ga Ga Ga N N N N In Ga Ga Ga N N N N In Ga Ga Ga N N N N In Ga Ga Ga N N N N In Ga Ga Ga N N N N In Ga Ga Ga N N N N In Ga Ga Ga N N N N In Ga Ga Ga N N N N In Ga Ga Ga N N N N In Ga Ga Ga N N N N In Ga Ga Ga N N N N In Ga Ga Ga N N N N In Ga Ga Ga N N N N In Ga Ga Ga N N N N In Ga Ga Ga N N N N In Ga Ga Ga N N N N In Ga Ga Ga N N N N In Ga Ga Ga N N N N In Ga Ga Ga N N N N In Ga Ga Ga N N N N In Ga Ga Ga N N N N In Ga Ga Ga N N N N In Ga Ga Ga N N N N In Ga Ga Ga N N N N In Ga Ga Ga N N N N In Ga Ga Ga N N N N In Ga Ga Ga N N N N In Ga Ga Ga N N N N S Hf Si Si Hf S S Hf Si Si Hf S S Hf Si Si Hf S S Hf Si Si Hf S S Hf Si Si Hf S S Hf Si Si Hf S S Hf Si Si Hf S S Hf Si Si Hf S S Hf Si Si Hf S S Hf Si Si Hf S S Hf Si Si Hf S S Hf Si Si Hf S S Hf Si Si Hf S S Hf Si Si Hf S S Hf Si Si Hf S S Hf Si Si Hf S S Hf Si Si Hf S S Hf Si Si Hf S S Hf Si Si Hf S S Hf Si Si Hf S", "substrate_atoms": 224, "positions_from_the_learned_potential_A": [[-2.91, 5.26, 6.9], [-4.49, 2.55, 7.2], [-3.04, 10.59, 7.17], [-4.52, 7.87, 7.26], [-2.78, 3.23, 6.96], [-4.68, 0.77, 6.75], [-2.88, 8.75, 7.09], [-4.81, 6.09, 6.91], [-5.72, 0.02, 8.42], [-1.85, 8.04, 8.56], [0.02, 5.36, 8.49], [-1.86, 2.66, 8.54], [-5.66, 8.57, 8.62], [-1.75, 6.1, 8.45], [-11.34, 3.35, 8.55], [-2.03, 0.7, 8.57], [-2.79, 5.35, 10.15], [-4.71, 2.7, 10.22], [-2.88, 0.01, 10.21], [-4.7, 7.96, 10.23], [-2.81, 3.22, 10.2], [-4.66, 0.77, 10.13], [-2.83, 8.67, 10.21], [-4.82, 6.0, 10.17], [-5.67, 0.0, 11.81], [-1.86, 8.04, 11.81], [-0.0, 5.35, 11.81], [-1.9, 2.62, 11.81], [-5.63, 8.54, 11.81], [-1.76, 6.12, 11.81], [-0.01, 3.35, 11.81], [-2.0, 0.67, 11.81], [-2.81, 5.33, 13.45], [-4.73, 2.71, 13.45], [-2.87, 0.02, 13.45], [-4.71, 7.96, 13.45], [-2.82, 3.21, 13.45], [-4.63, 0.78, 13.45], [-2.83, 8.68, 13.45], [-4.82, 6.0, 13.45], [-5.67, 0.0, 15.08], [-1.86, 8.04, 15.08], [-0.0, 5.35, 15.08], [-1.9, 2.62, 15.08], [-5.63, 8.54, 15.08], [-1.76, 6.12, 15.08], [-0.01, 3.35, 15.08], [-2.0, 0.67, 15.08], [-2.81, 5.33, 16.71], [-4.73, 2.71, 16.71], [-2.87, 0.02, 16.71], [-4.71, 7.96, 16.71], [-2.82, 3.21, 16.71], [-4.63, 0.78, 16.71], [-2.83, 8.68, 16.71], [-4.82, 6.0, 16.71], [-5.67, 0.0, 18.34], [-1.86, 8.04, 18.34], [-0.0, 5.35, 18.34], [-1.9, 2.62, 18.34], [-5.63, 8.54, 18.34], [-1.76, 6.12, 18.34], [-0.01, 3.35, 18.34], [-2.0, 0.67, 18.34], [-2.81, 5.33, 19.97], [-4.73, 2.71, 19.97], [-2.87, 0.02, 19.97], [-4.71, 7.96, 19.97], [-2.82, 3.21, 19.97], [-4.63, 0.78, 19.97], [-2.83, 8.68, 19.97], [-4.82, 6.0, 19.97], [-5.67, 0.0, 21.6], [-1.86, 8.04, 21.6], [-0.0, 5.35, 21.6], [-1.9, 2.62, 21.6], [-5.63, 8.54, 21.6], [-1.76, 6.12, 21.6], [-0.01, 3.35, 21.6], [-2.0, 0.67, 21.6], [-2.81, 5.33, 23.24], [-4.73, 2.71, 23.24], [-2.87, 0.02, 23.24], [-4.71, 7.96, 23.24], [-2.82, 3.21, 23.24], [-4.63, 0.78, 23.24], [-2.83, 8.68, 23.24], [-4.82, 6.0, 23.24], [-5.65, 0.02, 24.92], [-1.84, 8.04, 24.83], [-0.02, 5.35, 24.86], [-1.88, 2.63, 24.81], [-5.62, 8.56, 24.83], [-1.79, 6.1, 24.92], [-0.01, 3.34, 24.83], [-2.0, 0.67, 24.85], [-2.84, 5.37, 26.65], [-4.7, 2.7, 26.47], [-2.82, 0.02, 26.53], [-4.67, 8.01, 26.49], [-2.85, 3.25, 26.42], [-4.6, 0.77, 26.62], [-2.79, 8.69, 26.49], [-4.81, 6.05, 26.45], [-5.7, 10.65, 28.22], [-1.63, 7.95, 27.89], [-0.24, 5.3, 27.98], [-1.69, 2.53, 27.76], [-5.62, 8.61, 28.02], [-1.88, 6.16, 28.36], [-0.1, 3.45, 27.95], [-1.88, 0.73, 28.04], [-8.59, 5.26, 6.9], [-10.17, 2.55, 7.2], [-8.72, 10.59, 7.17], [-10.2, 7.87, 7.26], [-8.46, 3.23, 6.96], [-10.36, 0.77, 6.75], [-8.56, 8.75, 7.09], [-10.48, 6.09, 6.91], [-0.05, 0.02, 8.42], [-7.53, 8.04, 8.56], [-5.65, 5.36, 8.49], [-7.54, 2.66, 8.54], [0.01, 8.57, 8.62], [-7.43, 6.1, 8.45], [-5.66, 3.35, 8.55], [-7.7, 0.7, 8.57], [-8.47, 5.35, 10.15], [-10.38, 2.7, 10.22], [-8.56, 0.01, 10.21], [-10.38, 7.96, 10.23], [-8.48, 3.22, 10.2], [-10.34, 0.77, 10.13], [-8.5, 8.67, 10.21], [-10.5, 6.0, 10.17], [-11.35, 0.0, 11.81], [-7.54, 8.04, 11.81], [-5.68, 5.35, 11.81], [-7.57, 2.62, 11.81], [-11.31, 8.54, 11.81], [-7.44, 6.12, 11.81], [-5.69, 3.35, 11.81], [-7.68, 0.67, 11.81], [-8.49, 5.33, 13.45], [-10.4, 2.71, 13.45], [-8.54, 0.02, 13.45], [-10.39, 7.96, 13.45], [-8.5, 3.21, 13.45], [-10.3, 0.78, 13.45], [-8.5, 8.68, 13.45], [-10.49, 6.0, 13.45], [-11.35, 0.0, 15.08], [-7.54, 8.04, 15.08], [-5.68, 5.35, 15.08], [-7.57, 2.62, 15.08], [-11.31, 8.54, 15.08], [-7.44, 6.12, 15.08], [-5.69, 3.35, 15.08], [-7.68, 0.67, 15.08], [-8.49, 5.33, 16.71], [-10.4, 2.71, 16.71], [-8.54, 0.02, 16.71], [-10.39, 7.96, 16.71], [-8.5, 3.21, 16.71], [-10.3, 0.78, 16.71], [-8.5, 8.68, 16.71], [-10.49, 6.0, 16.71], [-11.35, 0.0, 18.34], [-7.54, 8.04, 18.34], [-5.68, 5.35, 18.34], [-7.57, 2.62, 18.34], [-11.31, 8.54, 18.34], [-7.44, 6.12, 18.34], [-5.69, 3.35, 18.34], [-7.68, 0.67, 18.34], [-8.49, 5.33, 19.97], [-10.4, 2.71, 19.97], [-8.54, 0.02, 19.97], [-10.39, 7.96, 19.97], [-8.5, 3.21, 19.97], [-10.3, 0.78, 19.97], [-8.5, 8.68, 19.97], [-10.49, 6.0, 19.97], [-11.35, 0.0, 21.6], [-7.54, 8.04, 21.6], [-5.68, 5.35, 21.6], [-7.57, 2.62, 21.6], [-11.31, 8.54, 21.6], [-7.44, 6.12, 21.6], [-5.69, 3.35, 21.6], [-7.68, 0.67, 21.6], [-8.49, 5.33, 23.24], [-10.4, 2.71, 23.24], [-8.54, 0.02, 23.24], [-10.39, 7.96, 23.24], [-8.5, 3.21, 23.24], [-10.3, 0.78, 23.24], [-8.5, 8.68, 23.24], [-10.49, 6.0, 23.24], [-11.33, 0.02, 24.92], [-7.51, 8.05, 24.82], [-5.69, 5.35, 24.83], [-7.57, 2.63, 24.83], [-11.3, 8.56, 24.84], [-7.47, 6.11, 24.91], [-5.69, 3.34, 24.83], [-7.67, 0.67, 24.87], [-8.56, 5.36, 26.6], [-10.39, 2.72, 26.5], [-8.5, 0.06, 26.56], [-10.35, 8.0, 26.49], [-8.53, 3.25, 26.44], [-10.28, 0.79, 26.61], [-8.49, 8.7, 26.47], [-10.54, 6.04, 26.52], [-11.26, 10.6, 28.25], [-7.3, 7.91, 27.78], [-5.87, 5.25, 27.82], [-7.38, 2.57, 27.83], [-11.23, 8.54, 28.08], [-7.45, 6.12, 28.21], [-5.71, 3.42, 27.93], [-7.68, 0.78, 28.15], [-10.44, 7.42, 45.09], [-9.3, 9.55, 44.1], [-11.01, 9.02, 41.99], [-8.74, 7.95, 41.97], [-10.44, 7.42, 39.85], [-9.3, 9.56, 38.94], [-10.44, 7.42, 36.98], [-9.3, 9.56, 36.07], [-11.01, 9.02, 33.95], [-8.74, 7.96, 33.93], [-10.44, 7.44, 31.8], [-9.3, 9.56, 30.78], [-7.03, 8.49, 45.09], [-5.88, 10.62, 44.1], [-7.59, 10.09, 41.99], [-5.33, 9.02, 41.97], [-7.03, 8.49, 39.85], [-5.89, 10.62, 38.94], [-7.03, 8.49, 36.98], [-5.89, 10.62, 36.07], [-7.59, 10.1, 33.93], [-5.33, 9.02, 33.93], [-7.03, 8.46, 31.83], [-5.82, 10.64, 30.87], [-3.62, 9.55, 45.09], [-2.52, 1.02, 44.1], [-4.23, 0.49, 41.99], [-1.92, 10.09, 41.97], [-3.62, 9.55, 39.85], [-2.53, 1.02, 38.94], [-3.62, 9.56, 36.98], [-2.53, 1.02, 36.07], [-4.24, 0.5, 33.96], [-1.92, 10.09, 33.94], [-3.6, 9.55, 31.84], [-2.55, 1.04, 30.91], [-9.32, 4.22, 45.09], [-8.18, 6.35, 44.1], [-9.89, 5.82, 41.99], [-7.62, 4.75, 41.97], [-9.32, 4.22, 39.85], [-8.18, 6.36, 38.94], [-9.32, 4.22, 36.98], [-8.18, 6.36, 36.07], [-9.89, 5.83, 33.95], [-7.62, 4.76, 33.93], [-9.32, 4.22, 31.82], [-8.21, 6.37, 30.92], [-5.91, 5.29, 45.09], [-4.76, 7.42, 44.1], [-6.47, 6.89, 41.99], [-4.21, 5.82, 41.97], [-5.91, 5.29, 39.85], [-4.77, 7.42, 38.94], [-5.91, 5.29, 36.98], [-4.77, 7.42, 36.07], [-6.47, 6.89, 33.96], [-4.2, 5.82, 33.92], [-5.92, 5.3, 31.82], [-4.77, 7.41, 30.82], [-2.5, 6.35, 45.09], [-1.35, 8.49, 44.1], [-3.06, 7.95, 41.99], [-0.8, 6.89, 41.97], [-2.5, 6.36, 39.85], [-1.35, 8.49, 38.94], [-2.5, 6.36, 36.98], [-1.36, 8.49, 36.07], [-3.06, 7.94, 33.94], [-0.8, 6.89, 33.91], [-2.5, 6.35, 31.75], [-1.4, 8.53, 30.81], [-8.2, 1.02, 45.09], [-7.06, 3.15, 44.1], [-8.77, 2.62, 41.99], [-6.5, 1.55, 41.97], [-8.2, 1.02, 39.85], [-7.06, 3.16, 38.94], [-8.2, 1.02, 36.98], [-7.06, 3.16, 36.07], [-8.77, 2.62, 33.94], [-6.5, 1.56, 33.91], [-8.23, 1.02, 31.78], [-7.1, 3.17, 30.81], [-4.79, 2.09, 45.09], [-3.64, 4.22, 44.1], [-5.35, 3.69, 41.99], [-3.09, 2.62, 41.97], [-4.79, 2.09, 39.85], [-3.65, 4.22, 38.94], [-4.79, 2.09, 36.98], [-3.65, 4.22, 36.07], [-5.36, 3.7, 33.95], [-3.09, 2.63, 33.93], [-4.77, 2.13, 31.83], [-3.64, 4.21, 30.77], [-1.38, 3.15, 45.09], [-0.23, 5.29, 44.1], [-1.94, 4.75, 41.99], [-11.03, 3.69, 41.97], [-1.38, 3.16, 39.85], [-0.23, 5.29, 38.94], [-1.38, 3.16, 36.98], [-0.24, 5.29, 36.07], [-1.94, 4.76, 33.93], [-11.03, 3.69, 33.92], [-1.38, 3.15, 31.81], [-0.15, 5.29, 30.81], [-0.21, 10.62, 45.09], [-10.47, 2.09, 44.1], [-0.82, 1.56, 41.99], [-9.91, 0.49, 41.97], [-0.21, 10.62, 39.85], [-10.47, 2.09, 38.94], [-0.21, 10.62, 36.98], [-10.47, 2.09, 36.07], [-0.82, 1.56, 33.96], [-9.91, 0.49, 33.93], [-0.22, 10.63, 31.84], [-10.49, 2.05, 30.79]], "relaxed_positions_A": [[-2.91, 5.26, 6.9], [-4.49, 2.55, 7.2], [-3.04, 10.59, 7.17], [-4.52, 7.87, 7.26], [-2.78, 3.23, 6.96], [-4.68, 0.77, 6.75], [-2.88, 8.75, 7.09], [-4.81, 6.09, 6.91], [-5.72, 0.02, 8.42], [-1.85, 8.04, 8.56], [0.02, 5.36, 8.49], [-1.86, 2.66, 8.54], [-5.66, 8.57, 8.62], [-1.75, 6.1, 8.45], [-11.34, 3.35, 8.55], [-2.03, 0.7, 8.57], [-2.79, 5.35, 10.15], [-4.71, 2.7, 10.22], [-2.88, 0.01, 10.21], [-4.7, 7.96, 10.23], [-2.81, 3.22, 10.2], [-4.66, 0.77, 10.13], [-2.83, 8.67, 10.21], [-4.82, 6.0, 10.17], [-5.67, 0.0, 11.81], [-1.86, 8.04, 11.81], [-0.0, 5.35, 11.81], [-1.9, 2.62, 11.81], [-5.63, 8.54, 11.81], [-1.76, 6.12, 11.81], [-0.01, 3.35, 11.81], [-2.0, 0.67, 11.81], [-2.81, 5.33, 13.45], [-4.73, 2.71, 13.45], [-2.87, 0.02, 13.45], [-4.71, 7.96, 13.45], [-2.82, 3.21, 13.45], [-4.63, 0.78, 13.45], [-2.83, 8.68, 13.45], [-4.82, 6.0, 13.45], [-5.67, 0.0, 15.08], [-1.86, 8.04, 15.08], [-0.0, 5.35, 15.08], [-1.9, 2.62, 15.08], [-5.63, 8.54, 15.08], [-1.76, 6.12, 15.08], [-0.01, 3.35, 15.08], [-2.0, 0.67, 15.08], [-2.81, 5.33, 16.71], [-4.73, 2.71, 16.71], [-2.87, 0.02, 16.71], [-4.71, 7.96, 16.71], [-2.82, 3.21, 16.71], [-4.63, 0.78, 16.71], [-2.83, 8.68, 16.71], [-4.82, 6.0, 16.71], [-5.67, 0.0, 18.34], [-1.86, 8.04, 18.34], [-0.0, 5.35, 18.34], [-1.9, 2.62, 18.34], [-5.63, 8.54, 18.34], [-1.76, 6.12, 18.34], [-0.01, 3.35, 18.34], [-2.0, 0.67, 18.34], [-2.81, 5.33, 19.97], [-4.73, 2.71, 19.97], [-2.87, 0.02, 19.97], [-4.71, 7.96, 19.97], [-2.82, 3.21, 19.97], [-4.63, 0.78, 19.97], [-2.83, 8.68, 19.97], [-4.82, 6.0, 19.97], [-5.67, 0.0, 21.6], [-1.86, 8.04, 21.6], [-0.0, 5.35, 21.6], [-1.9, 2.62, 21.6], [-5.63, 8.54, 21.6], [-1.76, 6.12, 21.6], [-0.01, 3.35, 21.6], [-2.0, 0.67, 21.6], [-2.81, 5.33, 23.24], [-4.73, 2.71, 23.24], [-2.87, 0.02, 23.24], [-4.71, 7.96, 23.24], [-2.82, 3.21, 23.24], [-4.63, 0.78, 23.24], [-2.83, 8.68, 23.24], [-4.82, 6.0, 23.24], [-5.65, 0.02, 24.92], [-1.84, 8.03, 24.83], [-0.02, 5.34, 24.86], [-1.88, 2.63, 24.81], [-5.62, 8.56, 24.83], [-1.79, 6.1, 24.92], [-0.01, 3.34, 24.83], [-2.0, 0.67, 24.85], [-2.84, 5.36, 26.64], [-4.7, 2.69, 26.46], [-2.82, 0.01, 26.53], [-4.67, 8.0, 26.48], [-2.85, 3.25, 26.41], [-4.6, 0.77, 26.62], [-2.8, 8.68, 26.48], [-4.81, 6.04, 26.44], [-5.68, 10.64, 28.24], [-1.64, 7.94, 27.88], [-0.24, 5.29, 27.97], [-1.7, 2.52, 27.75], [-5.62, 8.6, 28.01], [-1.87, 6.16, 28.35], [-0.1, 3.44, 27.94], [-1.88, 0.72, 28.04], [-8.59, 5.26, 6.9], [-10.17, 2.55, 7.2], [-8.72, 10.59, 7.17], [-10.2, 7.87, 7.26], [-8.46, 3.23, 6.96], [-10.36, 0.77, 6.75], [-8.56, 8.75, 7.09], [-10.48, 6.09, 6.91], [-0.05, 0.02, 8.42], [-7.53, 8.04, 8.56], [-5.65, 5.36, 8.49], [-7.54, 2.66, 8.54], [0.01, 8.57, 8.62], [-7.43, 6.1, 8.45], [-5.66, 3.35, 8.55], [-7.7, 0.7, 8.57], [-8.47, 5.35, 10.15], [-10.38, 2.7, 10.22], [-8.56, 0.01, 10.21], [-10.38, 7.96, 10.23], [-8.48, 3.22, 10.2], [-10.34, 0.77, 10.13], [-8.5, 8.67, 10.21], [-10.5, 6.0, 10.17], [-11.35, 0.0, 11.81], [-7.54, 8.04, 11.81], [-5.68, 5.35, 11.81], [-7.57, 2.62, 11.81], [-11.31, 8.54, 11.81], [-7.44, 6.12, 11.81], [-5.69, 3.35, 11.81], [-7.68, 0.67, 11.81], [-8.49, 5.33, 13.45], [-10.4, 2.71, 13.45], [-8.54, 0.02, 13.45], [-10.39, 7.96, 13.45], [-8.5, 3.21, 13.45], [-10.3, 0.78, 13.45], [-8.5, 8.68, 13.45], [-10.49, 6.0, 13.45], [-11.35, 0.0, 15.08], [-7.54, 8.04, 15.08], [-5.68, 5.35, 15.08], [-7.57, 2.62, 15.08], [-11.31, 8.54, 15.08], [-7.44, 6.12, 15.08], [-5.69, 3.35, 15.08], [-7.68, 0.67, 15.08], [-8.49, 5.33, 16.71], [-10.4, 2.71, 16.71], [-8.54, 0.02, 16.71], [-10.39, 7.96, 16.71], [-8.5, 3.21, 16.71], [-10.3, 0.78, 16.71], [-8.5, 8.68, 16.71], [-10.49, 6.0, 16.71], [-11.35, 0.0, 18.34], [-7.54, 8.04, 18.34], [-5.68, 5.35, 18.34], [-7.57, 2.62, 18.34], [-11.31, 8.54, 18.34], [-7.44, 6.12, 18.34], [-5.69, 3.35, 18.34], [-7.68, 0.67, 18.34], [-8.49, 5.33, 19.97], [-10.4, 2.71, 19.97], [-8.54, 0.02, 19.97], [-10.39, 7.96, 19.97], [-8.5, 3.21, 19.97], [-10.3, 0.78, 19.97], [-8.5, 8.68, 19.97], [-10.49, 6.0, 19.97], [-11.35, 0.0, 21.6], [-7.54, 8.04, 21.6], [-5.68, 5.35, 21.6], [-7.57, 2.62, 21.6], [-11.31, 8.54, 21.6], [-7.44, 6.12, 21.6], [-5.69, 3.35, 21.6], [-7.68, 0.67, 21.6], [-8.49, 5.33, 23.24], [-10.4, 2.71, 23.24], [-8.54, 0.02, 23.24], [-10.39, 7.96, 23.24], [-8.5, 3.21, 23.24], [-10.3, 0.78, 23.24], [-8.5, 8.68, 23.24], [-10.49, 6.0, 23.24], [-11.33, 0.02, 24.92], [-7.51, 8.04, 24.81], [-5.7, 5.34, 24.83], [-7.57, 2.63, 24.82], [-11.3, 8.55, 24.84], [-7.47, 6.1, 24.91], [-5.69, 3.33, 24.82], [-7.67, 0.67, 24.87], [-8.55, 5.35, 26.61], [-10.39, 2.71, 26.49], [-8.51, 0.05, 26.55], [-10.35, 7.99, 26.48], [-8.53, 3.24, 26.44], [-10.28, 0.78, 26.6], [-8.49, 8.69, 26.45], [-10.54, 6.04, 26.51], [-11.26, 10.61, 28.23], [-7.3, 7.9, 27.77], [-5.86, 5.24, 27.82], [-7.38, 2.55, 27.82], [-11.24, 8.55, 28.06], [-7.44, 6.11, 28.22], [-5.72, 3.4, 27.92], [-7.67, 0.76, 28.13], [-10.44, 7.43, 45.16], [-9.3, 9.56, 44.17], [-11.01, 9.03, 42.06], [-8.74, 7.97, 42.04], [-10.45, 7.43, 39.92], [-9.3, 9.57, 39.01], [-10.45, 7.43, 37.05], [-9.3, 9.57, 36.15], [-11.01, 9.03, 34.0], [-8.74, 7.97, 33.98], [-10.44, 7.45, 31.85], [-9.3, 9.57, 30.81], [-7.03, 8.5, 45.16], [-5.89, 10.63, 44.17], [-7.6, 10.1, 42.06], [-5.33, 9.03, 42.04], [-7.03, 8.5, 39.92], [-5.89, 10.63, 39.01], [-7.03, 8.5, 37.05], [-5.89, 10.63, 36.15], [-7.59, 10.1, 33.99], [-5.33, 9.03, 33.98], [-7.03, 8.48, 31.87], [-5.82, 10.65, 30.89], [-3.62, 9.56, 45.16], [-2.53, 1.03, 44.17], [-4.24, 0.5, 42.06], [-1.92, 10.1, 42.04], [-3.62, 9.57, 39.92], [-2.53, 1.03, 39.01], [-3.62, 9.57, 37.05], [-2.53, 1.04, 36.15], [-4.24, 0.51, 34.01], [-1.92, 10.1, 33.99], [-3.6, 9.56, 31.88], [-2.56, 1.05, 30.93], [-9.32, 4.23, 45.16], [-8.18, 6.36, 44.17], [-9.89, 5.83, 42.06], [-7.62, 4.77, 42.04], [-9.33, 4.23, 39.92], [-8.18, 6.37, 39.01], [-9.33, 4.24, 37.05], [-8.18, 6.37, 36.15], [-9.89, 5.84, 34.01], [-7.62, 4.77, 33.98], [-9.32, 4.23, 31.87], [-8.22, 6.39, 30.95], [-5.91, 5.3, 45.16], [-4.77, 7.43, 44.17], [-6.48, 6.9, 42.06], [-4.21, 5.83, 42.04], [-5.91, 5.3, 39.92], [-4.77, 7.43, 39.01], [-5.91, 5.3, 37.05], [-4.77, 7.43, 36.15], [-6.47, 6.9, 34.01], [-4.2, 5.83, 33.96], [-5.92, 5.31, 31.85], [-4.77, 7.42, 30.85], [-2.5, 6.36, 45.16], [-1.36, 8.5, 44.17], [-3.07, 7.97, 42.06], [-0.8, 6.9, 42.04], [-2.5, 6.37, 39.92], [-1.36, 8.5, 39.01], [-2.5, 6.37, 37.05], [-1.36, 8.5, 36.15], [-3.06, 7.95, 33.99], [-0.8, 6.9, 33.96], [-2.51, 6.36, 31.79], [-1.4, 8.54, 30.85], [-8.2, 1.03, 45.16], [-7.06, 3.17, 44.17], [-8.77, 2.63, 42.06], [-6.5, 1.57, 42.04], [-8.21, 1.03, 39.92], [-7.06, 3.17, 39.01], [-8.21, 1.04, 37.05], [-7.06, 3.17, 36.15], [-8.77, 2.63, 34.0], [-6.5, 1.57, 33.97], [-8.23, 1.03, 31.82], [-7.11, 3.18, 30.84], [-4.79, 2.1, 45.16], [-3.65, 4.23, 44.17], [-5.36, 3.7, 42.06], [-3.09, 2.63, 42.04], [-4.79, 2.1, 39.92], [-3.65, 4.23, 39.01], [-4.79, 2.1, 37.05], [-3.65, 4.24, 36.15], [-5.36, 3.71, 34.0], [-3.09, 2.64, 33.99], [-4.77, 2.13, 31.87], [-3.64, 4.22, 30.81], [-1.38, 3.16, 45.16], [-0.24, 5.3, 44.17], [-1.95, 4.77, 42.06], [-11.03, 3.7, 42.04], [-1.38, 3.17, 39.92], [-0.24, 5.3, 39.01], [-1.38, 3.17, 37.05], [-0.24, 5.3, 36.15], [-1.94, 4.77, 33.98], [-11.03, 3.7, 33.98], [-1.38, 3.16, 31.85], [-0.16, 5.3, 30.84], [-0.21, 10.63, 45.16], [-10.47, 2.1, 44.17], [-0.83, 1.57, 42.06], [-9.91, 0.5, 42.04], [-0.21, 10.63, 39.92], [-10.47, 2.1, 39.01], [-0.21, 10.63, 37.05], [-10.47, 2.1, 36.15], [-0.83, 1.57, 34.01], [-9.91, 0.5, 33.98], [-0.22, 10.64, 31.88], [-10.49, 2.05, 30.82]], "largest_force_eV_per_A": 0.01}, "notes_on_the_results": {"warnings": ["HfSiS has few states at its Fermi level, which its faces, strain or doping can therefore move, and it's calculated without spin–orbit coupling."]}, "run_times": ["structure search with the learned potential PET-MAD and D3 (344 atoms): 911 s on 16 vCPUs (AMD EPYC).", "r²SCAN+rVV10 potentials and edges of a bulk crystal in our DFT code (8 atoms): 13 s on 16 vCPUs (AMD EPYC).", "HSE06 band edges of a bulk crystal in our DFT code (8 atoms): 9 s on 16 vCPUs (Intel Xeon).", "r²SCAN+rVV10 relaxation of a slab in our DFT code, 3 runs (120 to 344 atoms): 155 to 3,179 s each on 16 vCPUs (Intel Xeon).", "r²SCAN+rVV10 single point of a slab in our DFT code (344 atoms): 544 s on 60 vCPUs (AMD EPYC).", "r²SCAN+rVV10 single point of a slab in our DFT code, 2 runs (120 to 224 atoms): 51 to 364 s each on 16 vCPUs (AMD EPYC, Intel Xeon)."]}